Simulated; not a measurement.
{"material": "Pmc2₁ AlGaN₂(100) [wurtzite (11-20)] on P-43m Cu₃NbS₄(110)", "family": "junctions of semiconductors and insulators", "design": {"substrate": "Cu3NbS4", "film": "AlGaN2", "fit": 1}, "method": "One abrupt interface between two stoichiometric slabs in vacuum, at 0 K, with the film strained to the substrate. Indices are on the axes of each space group's standard setting. Each crystal was relaxed beforehand in r²SCAN+rVV10 in VASP. The learned potential PET-MAD ranked its faces and endings, and with D3 chose the arrangement, and but for magnetic metals and some other magnets set the film's thinning and inner displacements and each slab's far face, which DFT holds as they are. r²SCAN+rVV10 in our DFT code (PAW, 480 eV, dipole correction) relaxed up to 6 Å on each side of the interface, and the same atoms of each slab alone, for up to three pairs of endings. The values are those of the pair with the highest work of separation less the cost of its two cuts, which is the potential's less what the bare slabs gain in DFT. Band edges are those of the unstrained bulk crystals in HSE06, plus any spin–orbit shift from r²SCAN in VASP, lined up by the atoms' potentials in each slab's middle, and followed to the interface along any field there.", "check_against_measurements": {"summary": "The valence offsets were compared with published measurements on 103 pairs, whatever face was measured, and the conduction offsets on 40, many of them derived from measured gaps. They were 0.91 and 0.93 eV off (root mean square). Half of the valence offsets were within 0.38 eV, but 19 missed by over 1 eV, and the worst by 3.9 eV. Sorted afterwards, those with a face that is said to be made neutral by a partly filled plane, or with a warning of a field, did no better than predicting no change, and those with a gap of over 6 eV were about 1.2 eV off. The work and the dipole are unchecked. About a fifth of the library was added after this comparison: most of its magnets, ordered alloys and semimetals, every crystal of over 24 atoms, and those with Pr, Nd or a noble gas.", "properties": {"valence offset": {"bar": "missed, with a mean error in a change of 0.92 eV, against a bar of 0.35 and 1.76 for predicting no change", "least_change_taken_as_resolved": "0.95 eV"}, "conduction offset": {"bar": "missed, with a mean error in a change of 0.70 eV, against a bar of 0.35 and 1.42 for predicting no change", "least_change_taken_as_resolved": "0.95 eV"}}}, "warnings": ["Under this face, AlGaN₂'s ordered cell has planes with unlike shares of Ga and Al, where a random alloy's are alike. So its bare levels and the values belong to this ordering and ending, and needn't be the alloy's.", "AlGaN₂ is a small ordered cell, which stands for a crystal whose mixed atoms are usually disordered. Its gap and band edges may differ from a random one's by a few tenths of an eV.", "Nothing tests how far the two crystals would react in time, or whether this interface could be grown. Other faces, endings or oxygen contents can give very different values."], "caution": "Some of these results are doubtful; see the notes after them.", "substrate": {"formula": "Cu3NbS4", "space_group": "P-43m", "lattice_lengths_A": [5.448, 5.448, 5.448], "face": "(110)", "cells_in_the_ending": 1, "outer_planes_before_relaxing": "CuS, CuNbS₂ at 1.9 Å (the cut goes through a plane of Cu₂S₂, and leaves it partly filled, with CuS)", "on_the_relaxed_bare_face": "each element's outermost atom lies at a depth of 0.0 Å for S, 0.8 Å for Cu and 2.1 Å for Nb", "hse06_gap_eV": 2.58, "r2scan_rvv10_gap_without_spin_orbit_coupling_eV": 1.81, "spin_orbit_coupling_included": true, "bare_ionisation_energy_eV": 6.15, "bare_electron_affinity_eV": 3.57}, "film": {"formula": "AlGaN2", "space_group": "Pmc2_1", "lattice_lengths_A": [3.141, 5.435, 5.088], "face": "(100)", "cells_in_the_ending": 1, "outer_planes_before_relaxing": "Al₂N₂, Ga₂N₂ at 1.6 Å", "on_the_relaxed_bare_face": "each element's outermost atom lies at a depth of 0.0 Å for N, 0.2 Å for Al and 1.5 Å for Ga", "note": "The lattice lengths are the unstrained crystal's, and the bare levels the strained film's.", "hse06_gap_eV": 4.39, "r2scan_rvv10_gap_without_spin_orbit_coupling_eV": 3.55, "spin_orbit_coupling_included": true, "bare_ionisation_energy_eV": 6.71, "bare_electron_affinity_eV": 2.33}, "fit": "3 cells of AlGaN₂(100) on 2 of Cu₃NbS₄(110), with [010] along [001], in 83.9 Å² and 224 atoms; the film is strained by +0.9% and +0.2% in the plane and −0.2% along its normal", "values": {"valence_offset_eV": -0.73, "conduction_offset_eV": 1.08, "work_of_separation_J_per_m2": 0.91, "shortest_distance_across_A": 1.91, "interface_dipole_eV": -0.17, "alignment": "straddling (type I), with the lower conduction edge in Cu₃NbS₄ and the higher valence edge in Cu₃NbS₄"}, "standard_errors": {}, "definitions": {"valence_offset_eV": "The film's valence edge less the substrate's.", "conduction_offset_eV": "The film's conduction edge less the substrate's.", "work_of_separation_J_per_m2": "The energy to part the interface into two relaxed slabs, with the film still strained.", "shortest_distance_across_A": "The shortest distance between an atom of the substrate and one of the film.", "interface_dipole_eV": "How far joining raises the film's levels against the substrate's, from where a common vacuum level puts them."}, "search": ["the learned potential PET-MAD, with D3's dispersion, relaxed 32 placings of 2 pairs of endings, and has a work of separation of 0.97 J/m² for this one", "Cu₃NbS₄ ends, before relaxing and in one cell of its face, in CuS, CuNbS₂ at 1.9 Å (the cut goes through a plane of Cu₂S₂, and leaves it partly filled, with CuS)", "AlGaN₂ ends, before relaxing and in one cell of its face, in Al₂N₂, Ga₂N₂ at 1.6 Å", "AlGaN₂'s indices are on its ordered cell's axes, and its (100) is the (11-20) face of its parent wurtzite"], "other_endings": ["in the same DFT with AlGaN₂ ending in Ga₂N₂, Al₂N₂ at 1.6 Å, which ranks 0.09 J/m² behind: valence offset −1.16 eV, conduction offset +0.65 eV, dipole −0.31 eV and work of separation 0.81 J/m², with a bare ionisation energy of 7.01 eV for AlGaN₂ and N–Cu nearest across (its joined cell's furthest atom, of Cu, moved 0.83 Å; less sure, for a rearranged bare slab)"], "bonding": "shortest distance across 1.91 Å (N–Cu, the film's atom first); contacts within 1.17 times their covalent radii and 0.7 Å of both atoms' shortest: N–Cu 2.4 per nm² at 1.91 Å, Al–S 2.4 per nm² at 2.33–2.47 Å, Al–Cu 1.2 per nm² at 2.59 Å", "structure": {"cell_A": [[5.448, 0.0, 0.0], [0.0, 15.409, 0.0], [0.0, 0.0, 51.2]], "symbols": "Cu S Cu Nb S S S Cu Cu S Cu Nb S S S Cu Cu S Cu Nb S S S Cu Cu S Cu Nb S S S Cu Cu S Cu Nb S S S Cu Cu S Cu Nb S S S Cu Cu S Cu Nb S S S Cu Cu S Cu Nb S S S Cu Cu S Cu Nb S S S Cu Cu S Cu Nb S S S Cu Ga Ga N N Al Al N N Ga Ga N N Al Al N N Ga Ga N N Al Al N N Ga Ga N N Al Al N N Ga Ga N N Al Al N N Ga Ga N N Al Al N N Ga Ga N N Al Al N N Ga Ga N N Al Al N N Ga Ga N N Al Al N N Ga Ga N N Al Al N N Ga Ga N N Al Al N N Ga Ga N N Al Al N N Ga Ga N N Al Al N N Ga Ga N N Al Al N N Ga Ga N N Al Al N N Ga Ga N N Al Al N N Ga Ga N N Al Al N N Ga Ga N N Al Al N N", "substrate_atoms": 80, "positions_from_the_learned_potential_A": [[2.97, 5.98, 6.99], [4.18, 4.19, 6.55], [0.01, 3.94, 8.47], [2.74, 3.85, 8.37], [1.4, 5.81, 8.54], [1.36, 2.04, 8.44], [4.03, 3.81, 10.29], [2.67, 1.93, 10.34], [2.77, 5.74, 10.4], [4.06, 0.0, 10.41], [0.0, 0.0, 12.29], [2.72, 0.0, 12.29], [1.39, 1.89, 12.29], [1.39, 5.82, 12.29], [4.06, 0.0, 14.18], [2.72, 5.78, 14.21], [2.72, 1.93, 14.21], [4.06, 3.85, 14.25], [0.0, 3.85, 16.14], [2.72, 3.85, 16.14], [1.39, 5.74, 16.14], [1.39, 1.96, 16.14], [4.06, 3.85, 18.03], [2.72, 1.93, 18.07], [2.72, 5.78, 18.07], [4.06, 0.0, 18.11], [0.0, 0.0, 19.99], [2.72, 0.0, 19.99], [1.39, 1.89, 19.99], [1.39, 5.82, 19.99], [4.02, 0.0, 21.91], [2.84, 5.72, 21.77], [2.61, 1.92, 22.08], [3.99, 3.8, 22.0], [0.07, 3.97, 23.65], [2.75, 4.11, 23.95], [1.32, 5.88, 23.48], [1.43, 2.2, 24.08], [4.2, 5.12, 25.48], [0.93, 5.71, 25.65], [2.97, 13.69, 6.99], [4.18, 11.9, 6.55], [0.01, 11.64, 8.47], [2.74, 11.55, 8.37], [1.4, 13.51, 8.54], [1.36, 9.74, 8.44], [4.03, 11.52, 10.29], [2.67, 9.63, 10.34], [2.77, 13.44, 10.4], [4.06, 7.7, 10.41], [0.0, 7.7, 12.29], [2.72, 7.7, 12.29], [1.39, 9.59, 12.29], [1.39, 13.52, 12.29], [4.06, 7.7, 14.18], [2.72, 13.48, 14.21], [2.72, 9.63, 14.21], [4.06, 11.56, 14.25], [0.0, 11.56, 16.14], [2.72, 11.56, 16.14], [1.39, 13.44, 16.14], [1.39, 9.67, 16.14], [4.06, 11.56, 18.03], [2.72, 9.63, 18.07], [2.72, 13.48, 18.07], [4.06, 7.7, 18.11], [0.0, 7.7, 19.99], [2.72, 7.7, 19.99], [1.39, 9.59, 19.99], [1.39, 13.52, 19.99], [4.09, 7.69, 21.85], [2.75, 13.44, 21.96], [2.76, 9.62, 21.83], [4.1, 11.52, 21.94], [0.12, 11.39, 23.71], [2.81, 11.33, 23.86], [1.53, 13.29, 23.97], [1.44, 9.53, 23.7], [4.28, 11.25, 25.66], [2.95, 13.13, 25.72], [4.17, 2.43, 44.47], [0.19, 15.28, 44.48], [3.96, 0.62, 44.65], [0.4, 13.47, 44.65], [3.06, 15.4, 43.16], [1.3, 2.56, 43.16], [3.05, 13.5, 43.14], [1.31, 0.66, 43.14], [4.0, 2.56, 41.54], [0.36, 15.4, 41.54], [3.95, 0.58, 41.56], [0.41, 13.42, 41.56], [3.08, 15.39, 39.99], [1.28, 2.56, 39.99], [3.05, 13.49, 39.99], [1.31, 0.66, 39.99], [3.99, 2.55, 38.43], [0.37, 15.4, 38.43], [3.96, 0.58, 38.43], [0.4, 13.43, 38.43], [3.09, 15.39, 36.86], [1.28, 2.56, 36.86], [3.06, 13.49, 36.86], [1.32, 0.66, 36.86], [3.99, 2.55, 35.29], [0.37, 15.4, 35.29], [3.96, 0.58, 35.29], [0.4, 13.43, 35.29], [3.09, 15.39, 33.73], [1.28, 2.56, 33.73], [3.06, 13.49, 33.73], [1.32, 0.66, 33.73], [3.99, 2.56, 32.17], [0.37, 15.4, 32.17], [3.96, 0.59, 32.17], [0.39, 13.43, 32.17], [3.06, 15.39, 30.64], [1.27, 2.57, 30.62], [3.04, 13.49, 30.6], [1.29, 0.66, 30.6], [3.96, 2.57, 29.02], [0.32, 0.0, 29.02], [3.94, 0.6, 29.08], [0.37, 13.45, 29.07], [2.86, 15.39, 27.74], [1.37, 2.43, 27.68], [3.01, 13.62, 27.55], [1.23, 0.67, 27.49], [4.17, 7.57, 44.47], [0.19, 5.0, 44.48], [3.96, 5.76, 44.65], [0.4, 3.19, 44.65], [3.06, 5.13, 43.16], [1.3, 7.7, 43.16], [3.05, 3.23, 43.14], [1.31, 5.8, 43.14], [4.0, 7.69, 41.54], [0.36, 5.12, 41.54], [3.95, 5.72, 41.56], [0.41, 3.15, 41.56], [3.08, 5.12, 39.99], [1.28, 7.69, 39.99], [3.05, 3.22, 39.99], [1.31, 5.79, 39.99], [3.99, 7.69, 38.43], [0.37, 5.13, 38.43], [3.96, 5.72, 38.43], [0.4, 3.16, 38.43], [3.09, 5.12, 36.86], [1.28, 7.7, 36.86], [3.06, 3.22, 36.86], [1.32, 5.8, 36.86], [3.99, 7.69, 35.29], [0.37, 5.13, 35.29], [3.96, 5.72, 35.29], [0.4, 3.16, 35.29], [3.09, 5.12, 33.73], [1.28, 7.7, 33.73], [3.06, 3.22, 33.73], [1.32, 5.8, 33.73], [4.0, 7.69, 32.15], [0.38, 5.14, 32.15], [3.97, 5.72, 32.16], [0.39, 3.16, 32.17], [3.1, 5.13, 30.59], [1.3, 7.69, 30.61], [3.04, 3.23, 30.62], [1.32, 5.79, 30.57], [4.03, 7.7, 28.95], [0.38, 5.12, 28.98], [3.99, 5.72, 29.0], [0.35, 3.16, 29.04], [3.07, 4.99, 27.52], [1.52, 7.63, 27.68], [2.97, 3.18, 27.55], [1.4, 5.82, 27.47], [4.17, 12.71, 44.47], [0.19, 10.14, 44.48], [3.96, 10.9, 44.65], [0.4, 8.33, 44.65], [3.06, 10.26, 43.16], [1.3, 12.83, 43.16], [3.05, 8.37, 43.14], [1.31, 10.93, 43.14], [4.0, 12.83, 41.54], [0.36, 10.26, 41.54], [3.95, 10.85, 41.56], [0.41, 8.29, 41.56], [3.08, 10.26, 39.99], [1.28, 12.83, 39.99], [3.05, 8.36, 39.99], [1.31, 10.93, 39.99], [3.99, 12.82, 38.43], [0.37, 10.27, 38.43], [3.96, 10.85, 38.43], [0.4, 8.3, 38.43], [3.09, 10.26, 36.86], [1.28, 12.83, 36.86], [3.06, 8.35, 36.86], [1.32, 10.93, 36.86], [3.99, 12.82, 35.29], [0.37, 10.27, 35.29], [3.96, 10.85, 35.29], [0.4, 8.3, 35.29], [3.09, 10.26, 33.73], [1.28, 12.83, 33.73], [3.06, 8.35, 33.73], [1.32, 10.93, 33.73], [3.99, 12.81, 32.17], [0.38, 10.26, 32.16], [3.97, 10.85, 32.16], [0.41, 8.29, 32.16], [3.11, 10.25, 30.58], [1.28, 12.81, 30.64], [3.08, 8.34, 30.58], [1.33, 10.92, 30.6], [4.01, 12.8, 29.02], [0.42, 10.26, 28.97], [4.02, 10.86, 29.02], [0.43, 8.29, 29.02], [3.07, 10.21, 27.51], [1.41, 12.73, 27.75], [3.1, 8.41, 27.46], [1.41, 10.97, 27.52]], "relaxed_positions_A": [[2.97, 5.98, 6.99], [4.18, 4.19, 6.55], [0.01, 3.94, 8.47], [2.74, 3.85, 8.37], [1.4, 5.81, 8.54], [1.36, 2.04, 8.44], [4.03, 3.81, 10.29], [2.67, 1.93, 10.34], [2.77, 5.74, 10.4], [4.06, 0.0, 10.41], [0.0, 0.0, 12.29], [2.72, 0.0, 12.29], [1.39, 1.89, 12.29], [1.39, 5.82, 12.29], [4.06, 0.0, 14.18], [2.72, 5.78, 14.21], [2.72, 1.93, 14.21], [4.06, 3.85, 14.25], [0.0, 3.85, 16.14], [2.72, 3.85, 16.14], [1.39, 5.74, 16.14], [1.39, 1.96, 16.14], [4.06, 3.85, 18.03], [2.72, 1.93, 18.07], [2.72, 5.78, 18.07], [4.06, 0.0, 18.11], [0.0, 0.0, 19.99], [2.72, 0.0, 19.99], [1.39, 1.89, 19.99], [1.39, 5.82, 19.99], [4.03, 0.01, 21.9], [2.84, 5.71, 21.78], [2.62, 1.93, 22.08], [3.99, 3.79, 21.99], [0.07, 3.95, 23.63], [2.75, 4.1, 23.95], [1.31, 5.85, 23.45], [1.43, 2.18, 24.07], [4.17, 5.17, 25.48], [0.92, 5.65, 25.63], [2.97, 13.69, 6.99], [4.18, 11.9, 6.55], [0.01, 11.64, 8.47], [2.74, 11.55, 8.37], [1.4, 13.51, 8.54], [1.36, 9.74, 8.44], [4.03, 11.52, 10.29], [2.67, 9.63, 10.34], [2.77, 13.44, 10.4], [4.06, 7.7, 10.41], [0.0, 7.7, 12.29], [2.72, 7.7, 12.29], [1.39, 9.59, 12.29], [1.39, 13.52, 12.29], [4.06, 7.7, 14.18], [2.72, 13.48, 14.21], [2.72, 9.63, 14.21], [4.06, 11.56, 14.25], [0.0, 11.56, 16.14], [2.72, 11.56, 16.14], [1.39, 13.44, 16.14], [1.39, 9.67, 16.14], [4.06, 11.56, 18.03], [2.72, 9.63, 18.07], [2.72, 13.48, 18.07], [4.06, 7.7, 18.11], [0.0, 7.7, 19.99], [2.72, 7.7, 19.99], [1.39, 9.59, 19.99], [1.39, 13.52, 19.99], [4.1, 7.69, 21.85], [2.76, 13.44, 21.96], [2.76, 9.61, 21.84], [4.1, 11.52, 21.92], [0.11, 11.4, 23.7], [2.82, 11.34, 23.84], [1.55, 13.31, 23.97], [1.44, 9.54, 23.7], [4.27, 11.27, 25.65], [2.96, 13.16, 25.72], [4.16, 2.44, 44.49], [0.19, 15.28, 44.49], [3.96, 0.62, 44.67], [0.39, 13.47, 44.67], [3.06, 15.4, 43.18], [1.3, 2.56, 43.18], [3.05, 13.5, 43.15], [1.3, 0.66, 43.16], [3.99, 2.56, 41.56], [0.36, 15.4, 41.56], [3.94, 0.58, 41.58], [0.41, 13.42, 41.58], [3.08, 15.39, 40.01], [1.28, 2.56, 40.01], [3.04, 13.49, 40.01], [1.31, 0.66, 40.01], [3.99, 2.55, 38.45], [0.37, 15.4, 38.45], [3.96, 0.58, 38.45], [0.39, 13.44, 38.45], [3.08, 15.39, 36.88], [1.27, 2.56, 36.88], [3.05, 13.49, 36.88], [1.32, 0.66, 36.88], [3.99, 2.55, 35.31], [0.37, 15.4, 35.31], [3.96, 0.58, 35.31], [0.39, 13.44, 35.31], [3.08, 15.39, 33.74], [1.27, 2.56, 33.74], [3.05, 13.49, 33.74], [1.32, 0.66, 33.75], [3.98, 2.56, 32.18], [0.36, 15.4, 32.19], [3.96, 0.59, 32.19], [0.39, 13.43, 32.19], [3.06, 15.4, 30.66], [1.27, 2.57, 30.63], [3.04, 13.49, 30.61], [1.29, 0.66, 30.62], [3.95, 2.57, 29.04], [0.32, 0.0, 29.03], [3.94, 0.61, 29.09], [0.37, 13.45, 29.08], [2.85, 15.41, 27.73], [1.37, 2.44, 27.69], [3.0, 13.63, 27.57], [1.22, 0.67, 27.49], [4.16, 7.57, 44.49], [0.19, 5.0, 44.49], [3.96, 5.76, 44.67], [0.39, 3.19, 44.67], [3.06, 5.13, 43.18], [1.3, 7.7, 43.18], [3.05, 3.23, 43.15], [1.3, 5.8, 43.16], [3.99, 7.69, 41.56], [0.36, 5.12, 41.56], [3.94, 5.72, 41.58], [0.41, 3.15, 41.58], [3.08, 5.12, 40.01], [1.28, 7.7, 40.01], [3.04, 3.22, 40.01], [1.31, 5.79, 40.01], [3.99, 7.69, 38.45], [0.37, 5.13, 38.45], [3.96, 5.72, 38.45], [0.39, 3.16, 38.45], [3.08, 5.12, 36.88], [1.27, 7.7, 36.88], [3.05, 3.22, 36.88], [1.32, 5.8, 36.88], [3.99, 7.69, 35.31], [0.37, 5.13, 35.31], [3.96, 5.72, 35.31], [0.39, 3.16, 35.31], [3.08, 5.12, 33.74], [1.27, 7.7, 33.74], [3.05, 3.22, 33.74], [1.32, 5.8, 33.75], [3.99, 7.69, 32.17], [0.38, 5.13, 32.17], [3.97, 5.72, 32.17], [0.39, 3.16, 32.19], [3.09, 5.13, 30.6], [1.3, 7.7, 30.62], [3.03, 3.23, 30.64], [1.32, 5.79, 30.59], [4.03, 7.69, 28.97], [0.38, 5.13, 28.99], [3.98, 5.72, 29.01], [0.35, 3.17, 29.06], [3.06, 4.99, 27.53], [1.52, 7.64, 27.69], [2.97, 3.18, 27.55], [1.39, 5.83, 27.47], [4.16, 12.71, 44.49], [0.19, 10.14, 44.49], [3.96, 10.9, 44.67], [0.39, 8.33, 44.67], [3.06, 10.26, 43.18], [1.3, 12.83, 43.18], [3.05, 8.37, 43.15], [1.3, 10.93, 43.16], [3.99, 12.83, 41.56], [0.36, 10.26, 41.56], [3.94, 10.85, 41.58], [0.41, 8.29, 41.58], [3.08, 10.26, 40.01], [1.28, 12.83, 40.01], [3.04, 8.36, 40.01], [1.31, 10.93, 40.01], [3.99, 12.82, 38.45], [0.37, 10.27, 38.45], [3.96, 10.85, 38.45], [0.39, 8.3, 38.45], [3.08, 10.26, 36.88], [1.27, 12.83, 36.88], [3.05, 8.35, 36.88], [1.32, 10.93, 36.88], [3.99, 12.82, 35.31], [0.37, 10.27, 35.31], [3.96, 10.85, 35.31], [0.39, 8.3, 35.31], [3.08, 10.26, 33.74], [1.27, 12.83, 33.74], [3.05, 8.35, 33.74], [1.32, 10.93, 33.75], [3.98, 12.81, 32.18], [0.38, 10.26, 32.17], [3.97, 10.85, 32.18], [0.41, 8.29, 32.17], [3.1, 10.25, 30.6], [1.28, 12.81, 30.65], [3.08, 8.35, 30.59], [1.33, 10.92, 30.62], [4.0, 12.81, 29.04], [0.41, 10.26, 28.98], [4.01, 10.86, 29.03], [0.43, 8.29, 29.03], [3.06, 10.21, 27.52], [1.4, 12.74, 27.74], [3.1, 8.41, 27.47], [1.4, 10.98, 27.53]], "largest_force_eV_per_A": 0.04}, "notes_on_the_results": {"warnings": ["Cu₃NbS₄'s bare levels, and so the dipole, are those of its partly filled plane, and may be far from a real surface's. So may the line-up, where the crystals hardly bond.", "The joined cell has rearranged, moving an atom of Cu in Cu₃NbS₄ by 1.8 Å, and another search could end elsewhere.", "Alone, the slab of Cu₃NbS₄ has rearranged, moving an atom of Cu by 2.9 Å. Its bare levels are that slab's, and the work is measured against it."]}, "run_times": ["structure search with the learned potential PET-MAD and D3 (224 atoms): 561 s on 16 vCPUs (AMD EPYC).", "r²SCAN+rVV10 potentials and edges of a bulk crystal in our DFT code, 2 runs (8 atoms): 5 to 8 s each on 16 vCPUs (AMD EPYC, Intel Xeon).", "HSE06 band edges of a bulk crystal in our DFT code, 2 runs (8 atoms): 7 to 28 s each on 16 vCPUs (AMD EPYC).", "r²SCAN+rVV10 relaxation of a slab in our DFT code, 5 runs (80 to 224 atoms): 119 to 1,104 s each on 16 vCPUs (AMD EPYC).", "r²SCAN+rVV10 single point of a slab in our DFT code, 5 runs (80 to 224 atoms): 43 to 388 s each on 16 vCPUs (AMD EPYC)."]}